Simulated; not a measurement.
{"subject": "Diffusion of Ga along the Σ5 (310)[001] symmetric tilt boundary of Au (fcc)", "series": ["Solutes and the host's own atoms diffusing along the Σ5 (310)[001] symmetric tilt boundary of Au (fcc), in which the moving element changes", "Diffusion of Ga along grain boundaries of Au (fcc), in which the boundary changes", "Diffusion of Ga along the Σ5 (310)[001] symmetric tilt boundary of metals, in which the host changes"], "method": "Plane-wave PAW r²SCAN, at a cutoff of 420 eV, with no spin–orbit coupling, zero-point energy, tunnelling or entropy. The periodic cell has 74 sites and one defect, 7.7 Å from its images. Its size is fixed, as are the atoms at its second boundary, 12.4 Å away. The perfect crystal's cell has 108 sites, and meshes that are about as dense. A learned potential proposed the defect's forms and the hops between them, some of several atoms at once, within about 4.5 Å of the boundary. An optimiser of ours then relaxed on r²SCAN's forces the forms that might be lowest, and the forms and saddles of the lowest routes, aiming at 0.03 eV/Å, on 6 k-points and with a Gaussian smearing of 0.25 eV. Those runs had no spin. It passed by those of the host's hops that the potential, corrected by the case's DFT results, put about 0.3 eV or more under their route's top. For some lesser hop it found only a path that stays under the route's top, and no saddle. Each relaxed hop was traced from end to end, in steps that move no atom by more than about 1 Å, so a short one may have no points but its ends and its top. No frequencies were calculated. Each energy is a single point on 43 k-points, with a search for lower electronic states, extrapolated from a smearing of 0.15 eV. There the program solves a few k-points and interpolates to the rest, and the search's trials take a coarser mesh. The other methods are such single points on r²SCAN's deciding structures, on 43 k-points, scaled to their own volume of Au: PBEsol (330 eV, lengths × 0.9893) and RPBE (330 eV, lengths × 1.0183). Lengths, charges and moments are r²SCAN's. A route is a chain of hops that carries Ga on without end, at least partly along the named direction, and its migration barrier is its highest point over that defect's lowest form. A guest and its vacancy or extra atom travel together, within about half the cell's width, so routes on which they part are left out. Each activation energy counts from the lowest state in its own cell, so where the boundary binds the mover it can have a higher one than the crystal and still carry more. An activation energy adds the cost of forming that defect from the lowest state of Ga in the same cell, with the host's atoms taken from or given to the perfect crystal.", "known_errors": "In random cases without a gap, a second search, twice as hard and on another potential, changed the easiest direction's value by 0.03 eV on average (2% of the mean value), and by over 0.1 eV in 4 of 32, and the other direction's by 0.02 eV on average (1% of the mean value), and by over 0.1 eV in 3 of 32. In tests, mostly of metals' grain boundaries, a new search in a cell of about twice the area changed the easiest direction's value by 0.15 eV on average (8% of the mean value), and by over 0.1 eV in 7 of 12, and the other direction's by 0.13 eV on average (6% of the mean value), and by over 0.1 eV in 3 of 11. One ordered boundary or interface at 0 K isn't a real one, which is more disordered and has many routes.", "lab_check": "This sort missed its lab check, of activation energies in metals. Differences between guests in one metal were off by 0.41 eV, or 148% of their measured size. Differences between metals' self-diffusion were off by 0.50 eV, or 54% of their measured size. Most guests' measurements are of the triple product, which includes segregation, and were compared with the route's top over the guest in the perfect crystal. The median of three of our higher-energy boundaries stood for a polycrystal. Each was taken in its easiest direction, though a real polycrystal needs the harder ones too.", "clean_boundary": {"method": "r²SCAN", "crystal": "fcc", "sigma": 5, "disorientation_deg": 36.87, "energy_J_m2": 0.393, "excess_volume_A": 0.33, "work_of_separation_J_m2": 1.78, "roomiest_hole_radius_A": 2.22, "roomiest_hole_radius_in_the_bulk_A": 2.06, "repeat_in_coincidence_cells": 2, "found_by": "A search of 6,749 trials on interatomic potentials, ranked by the learned PET-MAD, varied the grains' slide, the boundary's number of atoms and its repeat, at the crystal's composition. r²SCAN relaxed the lowest candidates, and this is the lowest of those that ended soundly, or the simplest that ties with it. Another form lies within 3% of its energy."}, "in_the_perfect_crystal": [{"defect": "Ga on a site", "searched": {"PET-MAD": {"starts": 5, "forms": 1}, "r²SCAN": {"forms": 1}}, "forms": [{"form": "A", "Ga": {"neighbours_A": {"Au": [2.88, 2.88, 2.88, 2.88, 2.88, 2.89, 2.89, 2.89, 2.89, 2.89, 2.9, 2.9]}, "next_atom_beyond_those_A": 4.13, "Voronoi_volume_A3": 17.0, "from_the_nearest_Au_site_A": 0.01, "Bader_charge_e": 0.73}, "over_the_lowest_form_eV": {"r²SCAN": 0.0}}], "lowest_form_over_the_lowest_state_of_Ga_here_eV": {"r²SCAN": 0.0, "PBEsol": 0.0, "RPBE": 0.0}}, {"defect": "Ga in place of Au, with one Au vacancy", "searched": {"PET-MAD": {"starts": 20, "forms": 5, "paths": 9}, "r²SCAN": {"forms": 4, "paths": 2}}, "forms": [{"form": "A", "Ga": {"neighbours_A": {"Au": [2.72, 2.72, 2.73, 2.74, 2.89, 2.9, 2.99, 2.99, 2.99, 2.99, 3.04]}, "next_atom_beyond_those_A": 3.96, "Voronoi_volume_A3": 18.1, "from_the_nearest_Au_site_A": 0.21, "Bader_charge_e": 0.75}, "emptiest_Au_site_before_it_was_emptied": {"neighbours_A": {"Au": [2.92, 2.92, 2.92, 2.92, 2.92, 2.92, 2.92, 2.92, 2.92, 2.92, 2.92, 2.92]}, "next_atom_beyond_those_A": 4.12, "Voronoi_volume_A3": 17.5}, "nearest_atom_to_that_site_now_A": 2.71, "Ga_to_that_A": 2.71, "over_the_lowest_form_eV": {"r²SCAN": 0.0}}, {"form": "B", "Ga": {"neighbours_A": {"Au": [2.84, 2.85, 2.85, 2.85, 2.87, 2.87, 2.87, 2.87, 2.92, 2.93, 2.93, 2.93]}, "next_atom_beyond_those_A": 4.13, "Voronoi_volume_A3": 16.9, "from_the_nearest_Au_site_A": 0.07, "Bader_charge_e": 0.75}, "emptiest_Au_site_before_it_was_emptied": {"neighbours_A": {"Au": [2.92, 2.92, 2.92, 2.92, 2.92, 2.92, 2.92, 2.92, 2.92, 2.92, 2.92, 2.92]}, "next_atom_beyond_those_A": 4.12, "Voronoi_volume_A3": 17.5}, "nearest_atom_to_that_site_now_A": 2.84, "Ga_to_that_A": 4.06, "over_the_lowest_form_eV": {"r²SCAN": 0.07}}], "lowest_form_over_the_lowest_state_of_Ga_here_eV": {"r²SCAN": 0.33, "PBEsol": 0.52, "RPBE": 0.24}, "main_hops": [{"hop": 1, "between_forms": ["A", "A"], "atoms_that_move_A": [["Ga", 2.5]], "Ga_at_the_top": {"neighbours_A": {"Au": [2.53, 2.53, 2.53, 2.54]}, "next_atom_beyond_those_A": 3.17, "Voronoi_volume_A3": 20.8, "Bader_charge_e": 0.81}, "top_over_its_two_ends_eV": {"r²SCAN": [0.05, 0.05]}, "top_over_the_lowest_form_eV": {"r²SCAN": 0.05}}, {"hop": 2, "between_forms": ["A", "A"], "atoms_that_move_A": [["Au", 2.71]], "Au_at_the_top": {"neighbours_A": {"Ga": [2.5], "Au": [2.68, 2.72, 2.78, 2.95, 2.96]}, "next_atom_beyond_those_A": 3.35, "Voronoi_volume_A3": 21.5, "Bader_charge_e": -0.13}, "top_over_its_two_ends_eV": {"r²SCAN": [0.29, 0.29]}, "top_over_the_lowest_form_eV": {"r²SCAN": 0.29}}], "lowest_route_in_any_direction": {"hops_in_a_repeat": 4, "repeat_A": 2.91, "highest_hop": 2, "migration_barrier_eV": {"r²SCAN": 0.29, "PBEsol": 0.47, "RPBE": 0.3}}}, {"defect": "Ga as an interstitial, or on a site beside an interstitial Au atom", "not_calculated": "The learned potential put this defect's forms, and any routes that it found, over 1 eV above another's."}], "at_the_boundary": [{"defect": "Ga on a site", "searched": {"PET-MAD": {"starts": 42, "forms": 28}, "r²SCAN": {"forms": 4}}, "forms": [{"form": "A", "Ga": {"height_A": 0.37, "neighbours_A": {"Au": [2.58, 2.6, 2.61, 2.62, 2.66, 2.71, 2.71, 2.98, 3.15, 3.16]}, "next_atom_beyond_those_A": 3.7, "Voronoi_volume_A3": 16.1, "from_the_nearest_Au_site_A": 0.17, "Bader_charge_e": 0.82}, "over_the_lowest_form_eV": {"r²SCAN": 0.0}}, {"form": "B", "Ga": {"height_A": 0.39, "neighbours_A": {"Au": [2.55, 2.56, 2.69, 2.69, 2.76, 2.78, 2.8, 2.81]}, "next_atom_beyond_those_A": 3.44, "Voronoi_volume_A3": 17.2, "from_the_nearest_Au_site_A": 0.63, "Bader_charge_e": 0.79}, "over_the_lowest_form_eV": {"r²SCAN": 0.01}}, {"form": "C", "Ga": {"height_A": 0.39, "neighbours_A": {"Au": [2.56, 2.57, 2.7, 2.71, 2.76, 2.77, 2.78, 2.79]}, "next_atom_beyond_those_A": 3.45, "Voronoi_volume_A3": 17.2, "from_the_nearest_Au_site_A": 0.63, "Bader_charge_e": 0.79}, "over_the_lowest_form_eV": {"r²SCAN": 0.01}}], "lowest_form_over_the_lowest_state_of_Ga_here_eV": {"r²SCAN": 0.0, "PBEsol": 0.0, "RPBE": 0.0}}, {"defect": "Ga in place of Au, with one Au vacancy", "searched": {"PET-MAD": {"starts": 292, "forms": 407, "paths": 1131}, "r²SCAN": {"forms": 90, "paths": 43, "further_tops_looked_at": 79}}, "forms": [{"form": "A", "Ga": {"height_A": 3.35, "neighbours_A": {"Au": [2.55, 2.64, 2.67, 2.68, 2.71, 2.79, 2.9, 3.02, 3.12]}, "next_atom_beyond_those_A": 3.66, "Voronoi_volume_A3": 18.0, "from_the_nearest_Au_site_A": 0.16, "Bader_charge_e": 0.79}, "emptiest_Au_site_before_it_was_emptied": {"height_A": 0.21, "neighbours_A": {"Au": [2.73, 2.76, 2.78, 2.79, 2.81, 2.82, 2.82, 2.82, 3.09, 3.1]}, "next_atom_beyond_those_A": 3.82, "Voronoi_volume_A3": 17.9}, "nearest_atom_to_that_site_now_A": 1.6, "Ga_to_that_A": 4.96, "host_atoms_well_off_their_sites": 2, "over_the_lowest_form_eV": {"r²SCAN": 0.0}}, {"form": "B", "Ga": {"height_A": 2.46, "neighbours_A": {"Au": [2.58, 2.62, 2.62, 2.68, 2.68, 2.71, 2.78]}, "next_atom_beyond_those_A": 3.14, "Voronoi_volume_A3": 17.8, "from_the_nearest_Au_site_A": 1.77, "Bader_charge_e": 0.79}, "emptiest_Au_site_before_it_was_emptied": {"height_A": 3.26, "neighbours_A": {"Au": [2.8, 2.86, 2.88, 2.88, 2.88, 2.89, 2.89, 2.91, 2.91, 2.92, 3.0]}, "next_atom_beyond_those_A": 3.63, "Voronoi_volume_A3": 17.9}, "nearest_atom_to_that_site_now_A": 1.86, "Ga_to_that_A": 1.86, "host_atoms_well_off_their_sites": 2, "over_the_lowest_form_eV": {"r²SCAN": 0.02}}, {"form": "C", "Ga": {"height_A": 0.21, "neighbours_A": {"Au": [2.55, 2.56, 2.62, 2.78, 2.79, 2.81, 2.82, 2.87, 2.87]}, "next_atom_beyond_those_A": 3.87, "Voronoi_volume_A3": 17.6, "from_the_nearest_Au_site_A": 0.33, "Bader_charge_e": 0.8}, "emptiest_Au_site_before_it_was_emptied": {"height_A": 1.44, "neighbours_A": {"Au": [2.76, 2.82, 2.84, 2.84, 2.84, 2.84, 2.86, 2.86, 2.95, 2.96]}, "next_atom_beyond_those_A": 3.44, "Voronoi_volume_A3": 17.5}, "nearest_atom_to_that_site_now_A": 2.51, "Ga_to_that_A": 2.51, "over_the_lowest_form_eV": {"r²SCAN": 0.09}}, {"form": "D", "Ga": {"height_A": 0.64, "neighbours_A": {"Au": [2.52, 2.56, 2.6, 2.64, 2.71, 2.95]}, "next_atom_beyond_those_A": 3.24, "Voronoi_volume_A3": 19.4, "from_the_nearest_Au_site_A": 1.47, "Bader_charge_e": 0.79}, "emptiest_Au_site_before_it_was_emptied": {"height_A": 1.44, "neighbours_A": {"Au": [2.76, 2.82, 2.84, 2.84, 2.84, 2.84, 2.86, 2.86, 2.95, 2.96]}, "next_atom_beyond_those_A": 3.44, "Voronoi_volume_A3": 17.5}, "nearest_atom_to_that_site_now_A": 2.23, "Ga_to_that_A": 2.36, "host_atoms_well_off_their_sites": 2, "over_the_lowest_form_eV": {"r²SCAN": 0.25}}], "lowest_form_over_the_lowest_state_of_Ga_here_eV": {"r²SCAN": 0.3, "PBEsol": 0.31, "RPBE": 0.21}, "main_hops": [{"hop": 1, "between_forms": ["one that isn't listed", "one that isn't listed"], "atoms_that_move_A": [["Au", 2.38], ["Au", 1.89]], "Au_at_the_top": {"height_A": 0.74, "neighbours_A": {"Au": [2.73, 2.75, 2.79, 2.79, 2.84, 2.95]}, "next_atom_beyond_those_A": 3.3, "Voronoi_volume_A3": 21.6, "Bader_charge_e": -0.02}}, {"hop": 2, "between_forms": ["one that isn't listed", "D"], "atoms_that_move_A": [["Au", 2.8], ["Ga", 1.35], ["Au", 0.98]], "Ga_at_the_top": {"height_A": 0.99, "neighbours_A": {"Au": [2.59, 2.59, 2.64, 2.67, 2.68, 2.68, 2.75, 2.76]}, "next_atom_beyond_those_A": 3.58, "Voronoi_volume_A3": 16.4, "Bader_charge_e": 0.8}, "top": "A saddle that converged only to 0.08 eV/Å.", "top_over_the_lowest_form_eV": {"r²SCAN": 0.36}}, {"hop": 3, "between_forms": ["C", "D"], "atoms_that_move_A": [["Au", 1.94], ["Ga", 1.45], ["Au", 0.89], ["Au"]], "Ga_at_the_top": {"height_A": 0.06, "neighbours_A": {"Au": [2.56, 2.61, 2.64, 2.64, 2.76, 2.77, 2.8]}, "next_atom_beyond_those_A": 3.3, "Voronoi_volume_A3": 18.5, "Bader_charge_e": 0.79}, "top_over_its_two_ends_eV": {"r²SCAN": [0.27, 0.12]}, "top_over_the_lowest_form_eV": {"r²SCAN": 0.36}}, {"hop": 4, "between_forms": ["one that isn't listed", "one that isn't listed"], "atoms_that_move_A": [["Au", 1.65], ["Au", 1.36], ["Ga", 1.29]], "Ga_at_the_top": {"height_A": 0.21, "neighbours_A": {"Au": [2.6, 2.61, 2.62, 2.66, 2.67, 2.68, 2.72, 2.85]}, "next_atom_beyond_those_A": 3.44, "Voronoi_volume_A3": 16.6, "Bader_charge_e": 0.8}}], "lowest_route_along_[001]": {"highest_hop": 4, "migration_barrier_eV": {"r²SCAN": 0.38, "PBEsol": 0.51, "RPBE": 0.33}}, "lowest_route_along_[1-30]": {"highest_hop": 4}}, {"defect": "Ga as an interstitial, or on a site beside an interstitial Au atom", "searched": {"PET-MAD": {"starts": 295, "forms": 137, "paths": 877}, "r²SCAN": {"forms": 21, "paths": 13, "further_tops_looked_at": 48}}, "forms": [{"form": "A", "Ga": {"height_A": 2.54, "neighbours_A": {"Au": [2.43, 2.57, 2.58, 2.58, 2.59, 2.6, 2.7]}, "next_atom_beyond_those_A": 3.24, "Voronoi_volume_A3": 15.9, "from_the_nearest_Au_site_A": 1.93, "Bader_charge_e": 0.86}, "host_atoms_well_off_their_sites": 5, "over_the_lowest_form_eV": {"r²SCAN": 0.0}}, {"form": "B", "Ga": {"height_A": 3.2, "neighbours_A": {"Au": [2.43, 2.56, 2.57, 2.58, 2.58, 2.59, 2.69]}, "next_atom_beyond_those_A": 3.29, "Voronoi_volume_A3": 15.9, "from_the_nearest_Au_site_A": 0.77, "Bader_charge_e": 0.86}, "Au_atom_farthest_off_a_site": {"height_A": 0.82, "neighbours_A": {"Ga": [2.43], "Au": [2.75, 2.79, 2.79, 2.8, 2.81, 2.81, 2.82, 2.87]}, "next_atom_beyond_those_A": 3.69, "Voronoi_volume_A3": 16.8, "from_the_nearest_Au_site_A": 1.74}, "Ga_to_that_A": 2.43, "host_atoms_well_off_their_sites": 4, "over_the_lowest_form_eV": {"r²SCAN": 0.05}}, {"form": "C", "Ga": {"height_A": 0.71, "neighbours_A": {"Au": [2.42, 2.57, 2.58, 2.58, 2.58, 2.59, 2.69]}, "next_atom_beyond_those_A": 3.24, "Voronoi_volume_A3": 15.8, "from_the_nearest_Au_site_A": 2.09, "Bader_charge_e": 0.86}, "host_atoms_well_off_their_sites": 4, "over_the_lowest_form_eV": {"r²SCAN": 0.08}}, {"form": "D", "Ga": {"height_A": 2.51, "neighbours_A": {"Au": [2.45, 2.51, 2.53, 2.54, 2.6, 2.68, 2.71, 2.83]}, "next_atom_beyond_those_A": 3.31, "Voronoi_volume_A3": 15.1, "from_the_nearest_Au_site_A": 1.86, "Bader_charge_e": 0.86}, "host_atoms_well_off_their_sites": 5, "over_the_lowest_form_eV": {"r²SCAN": 0.09}}, {"form": "E", "Ga": {"height_A": 0.03, "neighbours_A": {"Au": [2.43, 2.56, 2.57, 2.57, 2.59, 2.59, 2.69]}, "next_atom_beyond_those_A": 3.32, "Voronoi_volume_A3": 15.9, "from_the_nearest_Au_site_A": 1.95, "Bader_charge_e": 0.86}, "host_atoms_well_off_their_sites": 2, "over_the_lowest_form_eV": {"r²SCAN": 0.09}}, {"form": "F", "Ga": {"height_A": 0.78, "neighbours_A": {"Au": [2.44, 2.51, 2.51, 2.54, 2.56, 2.57]}, "next_atom_beyond_those_A": 3.06, "Voronoi_volume_A3": 15.5, "from_the_nearest_Au_site_A": 1.24, "Bader_charge_e": 0.87}, "Au_atom_farthest_off_a_site": {"height_A": 0.22, "neighbours_A": {"Ga": [2.54], "Au": [2.7, 2.78, 2.84, 2.84, 2.85, 2.87, 2.89, 2.98, 3.02, 3.1]}, "next_atom_beyond_those_A": 4.0, "Voronoi_volume_A3": 16.8, "from_the_nearest_Au_site_A": 1.74}, "Ga_to_that_A": 2.54, "host_atoms_well_off_their_sites": 4, "over_the_lowest_form_eV": {"r²SCAN": 0.18}}, {"form": "G", "Ga": {"height_A": 0.6, "neighbours_A": {"Au": [2.45, 2.53, 2.53, 2.57, 2.64, 2.64, 2.69, 2.93, 2.93]}, "next_atom_beyond_those_A": 3.41, "Voronoi_volume_A3": 14.5, "from_the_nearest_Au_site_A": 0.73, "Bader_charge_e": 0.83}, "Au_atom_farthest_off_a_site": {"height_A": 0.43, "neighbours_A": {"Au": [2.69, 2.7, 2.73, 2.75, 2.76, 2.76, 2.82, 3.08, 3.1, 3.13]}, "next_atom_beyond_those_A": 3.59, "Voronoi_volume_A3": 17.7, "from_the_nearest_Au_site_A": 1.91}, "Ga_to_that_A": 4.17, "host_atoms_well_off_their_sites": 3, "over_the_lowest_form_eV": {"r²SCAN": 0.23}}], "lowest_form_over_the_lowest_state_of_Ga_here_eV": {"r²SCAN": 0.23, "PBEsol": 0.36, "RPBE": 0.22}, "main_hops": [{"hop": 1, "between_forms": ["one that isn't listed", "one that isn't listed"], "atoms_that_move_A": [["Ga", 2.04]], "Ga_at_the_top": {"height_A": 0.45, "neighbours_A": {"Au": [2.43, 2.44, 2.55, 2.59, 2.64, 2.64, 2.78]}, "next_atom_beyond_those_A": 3.15, "Voronoi_volume_A3": 15.6, "Bader_charge_e": 0.85}, "top_over_the_lowest_form_eV": {"r²SCAN": 0.3}}, {"hop": 2, "between_forms": ["F", "one that isn't listed"], "atoms_that_move_A": [["Ga", 2.33], ["Au", 1.82], ["Au", 1.62], ["Au", 1.48]], "Ga_at_the_top": {"height_A": 0.43, "neighbours_A": {"Au": [2.43, 2.44, 2.56, 2.58, 2.63, 2.63, 2.8]}, "next_atom_beyond_those_A": 3.12, "Voronoi_volume_A3": 15.5, "Bader_charge_e": 0.85}, "top_over_the_lowest_form_eV": {"r²SCAN": 0.31}}, {"hop": 3, "between_forms": ["F", "E"], "atoms_that_move_A": [["Ga", 2.31], ["Au", 1.15]], "Ga_at_the_top": {"neighbours_A": {"Au": [2.43, 2.44, 2.55, 2.59, 2.64, 2.64, 2.78]}, "next_atom_beyond_those_A": 3.16, "Voronoi_volume_A3": 15.6, "Bader_charge_e": 0.85}, "top_over_its_two_ends_eV": {"r²SCAN": [0.13, 0.22]}, "top_over_the_lowest_form_eV": {"r²SCAN": 0.31}}, {"hop": 4, "between_forms": ["E", "one that isn't listed"], "atoms_that_move_A": [["Ga", 2.18], ["Au", 1.29], ["Au", 0.83]], "Ga_at_the_top": {"height_A": 0.41, "neighbours_A": {"Au": [2.43, 2.43, 2.56, 2.57, 2.62, 2.64, 2.82]}, "next_atom_beyond_those_A": 3.11, "Voronoi_volume_A3": 15.5, "Bader_charge_e": 0.85}, "top_over_the_lowest_form_eV": {"r²SCAN": 0.31}}, {"hop": 5, "between_forms": ["one that isn't listed", "one that isn't listed"], "atoms_that_move_A": [["Au", 2.09], ["Au", 1.15]], "Au_at_the_top": {"height_A": 2.51, "neighbours_A": {"Au": [2.63, 2.67, 2.69, 2.78, 2.8, 2.8]}, "next_atom_beyond_those_A": 3.22, "Voronoi_volume_A3": 19.1, "Bader_charge_e": -0.03}, "top_over_the_lowest_form_eV": {"r²SCAN": 0.49}}, {"hop": 6, "between_forms": ["G", "D"], "atoms_that_move_A": [["Ga", 2.72], ["Au", 1.97], ["Au", 1.86], ["Au", 1.46], ["Au", 1.19], ["Au", 0.84]], "Ga_at_the_top": {"height_A": 2.13, "neighbours_A": {"Au": [2.48, 2.5, 2.54, 2.6, 2.63, 2.65, 2.66, 2.96, 3.14]}, "next_atom_beyond_those_A": 3.69, "Voronoi_volume_A3": 15.3, "Bader_charge_e": 0.86}, "top_over_its_two_ends_eV": {"r²SCAN": [0.27, 0.42]}, "top_over_the_lowest_form_eV": {"r²SCAN": 0.5}}, {"hop": 7, "between_forms": ["one that isn't listed", "one that isn't listed"], "atoms_that_move_A": [["Ga", 2.66], ["Au", 2.0], ["Au", 1.84], ["Au", 1.45], ["Au", 1.23]], "Ga_at_the_top": {"neighbours_A": {"Au": [2.47, 2.51, 2.56, 2.61, 2.62, 2.64, 2.73, 2.96, 3.1]}, "next_atom_beyond_those_A": 3.64, "Voronoi_volume_A3": 15.5, "Bader_charge_e": 0.85}}, {"hop": 8, "between_forms": ["G", "C"], "atoms_that_move_A": [["Ga", 2.91], ["Au", 1.63]], "Ga_at_the_top": {"height_A": 0.04, "neighbours_A": {"Au": [2.42, 2.45, 2.46, 2.73, 2.73, 2.97]}, "next_atom_beyond_those_A": 3.3, "Voronoi_volume_A3": 18.0, "Bader_charge_e": 0.84}, "top_over_its_two_ends_eV": {"r²SCAN": [0.28, 0.43]}}], "lowest_route_along_[001]": {"highest_hop": 4, "migration_barrier_eV": {"r²SCAN": 0.31, "PBEsol": 0.35, "RPBE": 0.29}}, "lowest_route_along_[1-30]": {"highest_hop": 8}}], "result": {"in the perfect crystal": {"carried_in_r²SCAN_by": "Ga in place of Au, with one Au vacancy", "activation_energy_eV": {"r²SCAN": 0.63, "PBEsol": 0.99, "RPBE": 0.54}}, "along [001]": {"carried_in_r²SCAN_by": "Ga as an interstitial, or on a site beside an interstitial Au atom", "activation_energy_eV": {"r²SCAN": 0.54, "PBEsol": 0.7, "RPBE": 0.51}}, "along [1-30]": {"carried_in_r²SCAN_by": "Ga in place of Au, with one Au vacancy"}, "segregation_energy_eV_negative_if_bound": {"r²SCAN": -0.56, "PBEsol": -0.56, "RPBE": -0.45}, "easiest_top_over_the_lowest_state_in_the_perfect_crystal_eV": {"r²SCAN": -0.02, "PBEsol": 0.14, "RPBE": 0.06}, "easiest_direction_less_the_perfect_crystal_eV": {"r²SCAN": -0.09, "PBEsol": -0.28, "RPBE": -0.03}, "with_the_segregation_energy_counted": {"about": "That difference plus the segregation energy is the change in the activation energy of the flux of Ga, while it's dilute and in equilibrium with the perfect crystal. A strongly bound one soon fills its sites, and then gains less.", "easiest_direction_less_the_perfect_crystal_eV": {"r²SCAN": -0.65, "PBEsol": -0.84, "RPBE": -0.47}, "agreement": "The methods agree on the sign. In r²SCAN, PBEsol and RPBE that flux has a lower activation energy along the boundary. They span 0.37 eV, or 44% of the largest."}, "log10_rates": {"about": "The common logarithm of (kT/h) exp(−E/kT), per second, with that activation energy as E. The prefactor is assumed, and entropies and correlation are left out, so it may be off by a few powers of ten.", "at_100_C": {"easiest direction": {"r²SCAN": 5.6, "PBEsol": 3.4, "RPBE": 6.0, "spread": 2.6}, "perfect crystal": {"r²SCAN": 4.4, "PBEsol": -0.5, "RPBE": 5.6, "spread": 6.1}}, "at_400_C": {"easiest direction": {"r²SCAN": 9.1, "PBEsol": 7.9, "RPBE": 9.3, "spread": 1.4}, "perfect crystal": {"r²SCAN": 8.4, "PBEsol": 5.7, "RPBE": 9.1, "spread": 3.4}}}}, "structures": {"of": "Ga as an interstitial, or on a site beside an interstitial Au atom, at the boundary, relaxed in r²SCAN", "cell_A": [[4.1245, 6.5214, 0.0], [-4.1245, 6.5214, 0.0], [0.0, 0.0, 24.7819]], "boundary_at_z_A": 12.39, "symbols": "Au Au Au Au Au Au Au Au Au Au Au Au Au Au Au Au Au Au Au Au Au Au Au Au Au Au Au Au Au Au Au Au Au Au Au Au Au Au Au Au Au Au Au Au Au Au Au Au Au Au Au Au Au Au Au Au Au Au Au Au Au Au Au Au Au Au Au Au Au Au Au Au Au Au Ga", "lowest_form_A": [[1.03, 4.71, 0.21], [-3.1, 6.75, 0.44], [-1.19, 8.83, 0.66], [-0.87, 2.31, 0.67], [1.03, 7.2, 1.32], [3.19, 5.26, 1.93], [-1.13, 5.27, 1.93], [3.11, 7.11, 22.86], [-1.05, 7.11, 22.86], [1.03, 2.49, 23.34], [1.03, 8.75, 23.65], [-0.49, 11.14, 24.03], [-1.59, 4.63, 24.04], [1.03, 9.79, 2.39], [1.03, 3.2, 2.57], [-1.06, 7.79, 3.23], [3.12, 7.79, 3.23], [-3.1, 5.85, 3.82], [1.03, 5.83, 3.84], [-1.05, 3.88, 4.45], [-1.01, 10.4, 4.46], [1.03, 8.46, 5.11], [1.03, 1.93, 5.14], [-1.03, 6.48, 5.76], [3.1, 6.48, 5.77], [1.03, 4.53, 6.41], [1.03, 11.05, 6.41], [-1.02, 2.58, 7.05], [-1.03, 9.1, 7.05], [-3.09, 7.14, 7.71], [1.03, 7.14, 7.67], [3.11, 5.18, 8.34], [-1.04, 5.18, 8.33], [1.03, 3.22, 8.99], [1.03, 9.72, 8.98], [3.09, 7.77, 9.64], [-1.02, 7.77, 9.64], [-3.09, 5.81, 10.3], [1.03, 5.85, 10.22], [-0.96, 10.38, 10.9], [-1.09, 3.87, 10.9], [1.03, 1.85, 11.51], [1.04, 8.4, 11.63], [-0.95, 9.12, 13.54], [3.07, 6.48, 12.28], [1.03, 4.47, 12.61], [1.04, 11.05, 12.98], [-1.0, 6.48, 12.29], [-3.09, 7.18, 14.12], [1.05, 7.48, 14.48], [-1.09, 2.61, 13.54], [-1.49, 11.65, 14.79], [-0.53, 5.13, 14.81], [-3.08, 5.0, 15.81], [3.22, 7.38, 16.29], [-1.15, 7.39, 16.28], [1.04, 9.05, 16.93], [1.03, 2.62, 17.32], [-0.96, 4.55, 17.57], [-1.09, 11.06, 17.56], [1.04, 6.47, 18.09], [-3.08, 6.46, 18.27], [-0.93, 8.46, 18.99], [-1.12, 1.94, 18.99], [1.03, 10.41, 19.49], [1.04, 4.0, 19.7], [3.04, 5.89, 20.16], [-0.97, 5.89, 20.17], [-3.09, 7.89, 20.76], [1.03, 7.82, 20.95], [-0.98, 9.78, 21.59], [-1.08, 3.26, 21.59], [-3.1, 5.32, 21.88], [1.04, 5.24, 22.28], [-3.08, 9.61, 14.93]], "top_of_the_easiest_route_A": [[1.03, 4.71, 0.21], [-3.1, 6.75, 0.44], [-1.19, 8.83, 0.66], [-0.87, 2.31, 0.67], [1.03, 7.2, 1.32], [3.19, 5.26, 1.93], [-1.13, 5.27, 1.93], [3.11, 7.11, 22.86], [-1.05, 7.11, 22.86], [1.03, 2.49, 23.34], [1.03, 8.75, 23.65], [-0.49, 11.14, 24.03], [-1.59, 4.63, 24.04], [1.01, 9.79, 2.38], [1.02, 3.19, 2.56], [-1.07, 7.78, 3.22], [3.09, 7.78, 3.24], [-3.12, 5.83, 3.84], [1.0, 5.81, 3.83], [-1.11, 3.85, 4.43], [-1.02, 10.38, 4.47], [0.97, 8.43, 5.12], [1.01, 1.91, 5.08], [-1.07, 6.42, 5.76], [3.02, 6.44, 5.77], [0.96, 4.44, 6.37], [0.96, 11.01, 6.49], [-1.11, 2.55, 7.0], [-1.08, 9.03, 7.12], [-3.12, 7.18, 7.56], [0.91, 7.07, 7.69], [2.89, 5.04, 8.29], [-1.0, 5.03, 8.32], [1.01, 3.08, 9.23], [0.92, 9.55, 9.16], [3.02, 7.67, 9.43], [-1.08, 7.67, 9.81], [-3.24, 5.74, 9.89], [0.94, 5.77, 10.39], [-1.02, 10.66, 11.05], [-1.1, 3.95, 11.02], [0.36, 1.63, 11.73], [1.65, 8.06, 11.76], [-0.96, 8.41, 12.6], [3.12, 6.06, 13.4], [1.08, 4.11, 12.97], [1.06, 10.56, 13.1], [-0.79, 5.91, 14.02], [-3.08, 7.86, 14.42], [1.18, 7.9, 14.46], [-0.92, 3.3, 14.96], [-0.96, 9.89, 15.0], [1.24, 5.27, 15.72], [-3.05, 5.28, 15.69], [3.19, 7.24, 16.33], [-0.96, 7.3, 16.43], [1.13, 9.22, 16.97], [1.1, 2.69, 16.98], [-0.93, 4.65, 17.6], [-0.95, 11.13, 17.65], [1.11, 6.61, 18.27], [-3.04, 6.57, 18.28], [-0.96, 8.56, 18.98], [-0.98, 2.04, 18.92], [1.11, 10.45, 19.52], [1.08, 3.98, 19.59], [3.07, 5.92, 20.19], [-0.93, 5.92, 20.19], [-3.06, 7.92, 20.78], [1.07, 7.87, 20.93], [-0.97, 9.81, 21.59], [-1.04, 3.29, 21.59], [-3.08, 5.35, 21.9], [1.05, 5.24, 22.25], [-2.1, 6.2, 11.98]]}, "run_times": ["search for forms and paths on the learned potential PET-MAD, 34 runs (73 to 109 atoms): 3 to 1,241 s each on 8 vCPUs (AMD EPYC, Intel Xeon).", "search for forms and paths on the learned potential PET-MAD, 2 runs (73 to 75 atoms): 3,418 to 5,427 s each on 16 vCPUs (AMD EPYC).", "r²SCAN relaxations of forms, paths and saddles in the DFT code, 189 runs (73 to 108 atoms): 76 to 6,143 s each on 8 vCPUs (AMD EPYC, Intel Xeon).", "r²SCAN single point, with a search for lower electronic states, in the DFT code, 27 runs (73 to 75 atoms): 444 to 1,656 s each on 8 vCPUs (AMD EPYC, Intel Xeon).", "PBEsol stresses of the perfect crystal, for its lattice, in the DFT code (1 atoms): 5 s on 16 vCPUs (AMD EPYC).", "PBEsol single point, with a search for lower electronic states, in the DFT code, 13 runs (73 to 75 atoms): 219 to 965 s each on 8 vCPUs (AMD EPYC, Intel Xeon).", "RPBE stresses of the perfect crystal, for its lattice, in the DFT code (1 atoms): 8 s on 16 vCPUs (AMD EPYC).", "RPBE single point, with a search for lower electronic states, in the DFT code, 13 runs (73 to 75 atoms): 228 to 473 s each on 8 vCPUs (AMD EPYC, Intel Xeon).", "r²SCAN single point, with a search for lower electronic states, in the DFT code, 6 runs (107 to 108 atoms): 30 to 33 s each on one H200.", "PBEsol single point, with a search for lower electronic states, in the DFT code, 4 runs (107 to 108 atoms): 18 to 28 s each on one H200.", "RPBE single point, with a search for lower electronic states, in the DFT code, 4 runs (107 to 108 atoms): 15 to 18 s each on one H200."]}